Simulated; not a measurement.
{"series": "The Σ29 (520)[001] symmetric tilt boundary in CsCl type crystals", "what_changes": "the crystal", "about": "These values are gathered from the members' own records, and the series may have further members that aren't given here. A pair of members is compared in the methods that have both. The methods disagree on it if two put it in opposite orders, each by more than any stated margin, and it's otherwise too close to tell if one is within that margin. Signs are counted likewise. A percentage is null where the mean size is within the margin. Agreement between methods doesn't show that they're right.", "quantities": [{"quantity": "the boundary's energy, in J/m²", "methods_and_checks": [{"for": ["CoAl"], "about": "DFT at 0 K in the DFT code, on the lowest form that a search with potentials found, but for any that was set aside. The boundary has the crystal's own composition. The parted faces keep the boundary's repeat, with no larger reconstruction, and may keep part of the boundary. A larger repeat or a further search may find a weaker cut. Our energies of conducting compounds' boundaries have no lab check, as we found no usable measurement."}, {"for": ["IrAl", "NiAl", "RhAl", "RuAl"], "about": "DFT at 0 K in the DFT code, on the lowest form that a search with potentials found, but for any that was set aside. r²SCAN relaxed it, and PBEsol and RPBE are single points, scaled to their own bulk volumes. The boundary has the crystal's own composition. The parted faces keep the boundary's repeat, with no larger reconstruction, and may keep part of the boundary. A larger repeat or a further search may find a weaker cut. Our energies of conducting compounds' boundaries have no lab check, as we found no usable measurement."}], "members": [{"member": "CoAl"}, {"member": "IrAl", "r²SCAN": 1.497, "PBEsol": 1.468, "RPBE": 1.279}, {"member": "NiAl", "r²SCAN": 1.342, "PBEsol": 1.262, "RPBE": 1.102}, {"member": "RhAl", "r²SCAN": 1.643, "PBEsol": 1.604, "RPBE": 1.398}, {"member": "RuAl", "note": "Few or none of the search's random starts led straight to this form, so a lower one may well exist.", "r²SCAN": 1.418, "PBEsol": 1.464, "RPBE": 1.294}]}, {"quantity": "the work of separation, in J/m²", "methods_and_checks": [{"for": ["CoAl"], "about": "DFT at 0 K in the DFT code, on the lowest form that a search with potentials found, but for any that was set aside. The boundary has the crystal's own composition. The parted faces keep the boundary's repeat, with no larger reconstruction, and may keep part of the boundary. A larger repeat or a further search may find a weaker cut. Our energies of conducting compounds' boundaries have no lab check, as we found no usable measurement."}, {"for": ["IrAl", "NiAl", "RhAl", "RuAl"], "about": "DFT at 0 K in the DFT code, on the lowest form that a search with potentials found, but for any that was set aside. r²SCAN relaxed it, and PBEsol and RPBE are single points, scaled to their own bulk volumes. The boundary has the crystal's own composition. The parted faces keep the boundary's repeat, with no larger reconstruction, and may keep part of the boundary. A larger repeat or a further search may find a weaker cut. Our energies of conducting compounds' boundaries have no lab check, as we found no usable measurement."}], "members": [{"member": "CoAl"}, {"member": "IrAl", "r²SCAN": 3.54, "PBEsol": 3.75, "RPBE": 2.95}, {"member": "NiAl", "r²SCAN": 3.28, "PBEsol": 3.45, "RPBE": 2.66}, {"member": "RhAl", "r²SCAN": 3.25, "PBEsol": 3.49, "RPBE": 2.68}, {"member": "RuAl", "note": "Few or none of the search's random starts led straight to this form, so a lower one may well exist.", "r²SCAN": 3.71, "PBEsol": 3.95, "RPBE": 3.17}]}, {"quantity": "the excess volume, in Å³/Å²", "methods_and_checks": [{"for": ["CoAl"], "about": "DFT at 0 K in the DFT code, on the lowest form that a search with potentials found, but for any that was set aside. The boundary has the crystal's own composition. The parted faces keep the boundary's repeat, with no larger reconstruction, and may keep part of the boundary. A larger repeat or a further search may find a weaker cut. Our energies of conducting compounds' boundaries have no lab check, as we found no usable measurement."}, {"for": ["IrAl", "NiAl", "RhAl", "RuAl"], "about": "DFT at 0 K in the DFT code, on the lowest form that a search with potentials found, but for any that was set aside. r²SCAN relaxed it, and PBEsol and RPBE are single points, scaled to their own bulk volumes. The boundary has the crystal's own composition. The parted faces keep the boundary's repeat, with no larger reconstruction, and may keep part of the boundary. A larger repeat or a further search may find a weaker cut. Our energies of conducting compounds' boundaries have no lab check, as we found no usable measurement."}], "members": [{"member": "CoAl"}, {"member": "IrAl", "r²SCAN": 0.54}, {"member": "NiAl", "r²SCAN": 0.38}, {"member": "RhAl", "r²SCAN": 0.51}, {"member": "RuAl", "note": "Few or none of the search's random starts led straight to this form, so a lower one may well exist.", "r²SCAN": 0.29}]}]}